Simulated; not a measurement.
{"material": "Pnma SnS(100) on F-43m GaP(110)", "family": "junctions of semiconductors and insulators", "design": {"substrate": "GaP", "film": "SnS", "fit": 1}, "method": "One abrupt interface between two stoichiometric slabs in vacuum, at 0 K, with the film strained to the substrate. Indices are on the axes of each space group's standard setting. Each crystal was relaxed beforehand in r²SCAN+rVV10 in VASP. The learned potential PET-MAD ranked its faces and endings, and with D3 chose the arrangement, and but for magnetic metals and some other magnets set the film's thinning and inner displacements and each slab's far face, which DFT holds as they are. r²SCAN+rVV10 in our DFT code (PAW, 480 eV, dipole correction) relaxed up to 6 Å on each side of the interface, and the same atoms of each slab alone, for up to three pairs of endings. The values are those of the pair with the highest work of separation less the cost of its two cuts, which is the potential's less what the bare slabs gain in DFT. Band edges are those of the unstrained bulk crystals in HSE06, plus any spin–orbit shift, lined up by the atoms' potentials in each slab's middle, and followed to the interface along any field there. The spin–orbit shifts of GaP and SnS are from r²SCAN in VASP.", "check_against_measurements": {"summary": "The valence offsets were compared with published measurements on 103 pairs, whatever face was measured, and the conduction offsets on 40, many of them derived from measured gaps. They were 0.91 and 0.93 eV off (root mean square). Half of the valence offsets were within 0.38 eV, but 19 missed by over 1 eV, and the worst by 3.9 eV. Sorted afterwards, those with a face that is said to be made neutral by a partly filled plane, or with a warning of a field, did no better than predicting no change, and those with a gap of over 6 eV were about 1.2 eV off. The work and the dipole are unchecked. About a fifth of the library was added after this comparison: most of its magnets, ordered alloys and semimetals, every crystal of over 24 atoms, and those with Pr, Nd or a noble gas.", "properties": {"valence offset": {"bar": "missed, with a mean error in a change of 0.92 eV, against a bar of 0.35 and 1.76 for predicting no change", "least_change_taken_as_resolved": "0.95 eV"}, "conduction offset": {"bar": "missed, with a mean error in a change of 0.70 eV, against a bar of 0.35 and 1.42 for predicting no change", "least_change_taken_as_resolved": "0.95 eV"}}}, "known_limit": "Our DFT code often warns that a k-mesh, which is shifted off Γ, lacks the crystal's symmetry. For 107 bulk crystals with that warning, the HSE06 gaps were within 0.1 eV of VASP's. Its effect on the slabs is untested.", "warnings": ["Nothing tests how far the two crystals would react in time, or whether this interface could be grown. Other faces, endings or oxygen contents can give very different values."], "caution": "Some of these results are doubtful; see the notes after them.", "substrate": {"formula": "GaP", "space_group": "F-43m", "lattice_lengths_A": [5.434, 5.434, 5.434], "face": "(110)", "cells_in_the_ending": 1, "outer_planes_before_relaxing": "GaP, GaP at 1.9 Å", "on_the_relaxed_bare_face": "each element's outermost atom lies at a depth of 0.0 Å for P and 0.6 Å for Ga", "hse06_gap_eV": 2.21, "r2scan_rvv10_gap_without_spin_orbit_coupling_eV": 1.79, "spin_orbit_coupling_included": true, "bare_ionisation_energy_eV": 5.75, "bare_electron_affinity_eV": 3.54}, "film": {"formula": "SnS", "space_group": "Pnma", "lattice_lengths_A": [11.164, 3.962, 4.426], "face": "(100)", "cells_in_the_ending": 1, "outer_planes_before_relaxing": "Sn, S at 0.3 Å, S at 2.6 Å, Sn at 2.9 Å", "on_the_relaxed_bare_face": "each element's outermost atom lies at a depth of 0.0 Å for Sn and 0.4 Å for S", "note": "The lattice lengths are the unstrained crystal's, and the bare levels the strained film's.", "hse06_gap_eV": 1.13, "r2scan_rvv10_gap_without_spin_orbit_coupling_eV": 1.05, "spin_orbit_coupling_included": true, "bare_ionisation_energy_eV": 4.64, "bare_electron_affinity_eV": 3.51}, "fit": "5 cells of SnS(100) on 4 of GaP(110), with [010] along [1-10], in 83.5 Å² and 160 atoms; the film is strained by −1.8% and −3.0% in the plane and +1.8% along its normal", "values": {"valence_offset_eV": 0.29, "conduction_offset_eV": -0.78, "work_of_separation_J_per_m2": 0.42, "shortest_distance_across_A": 2.31, "interface_dipole_eV": -0.82, "alignment": "straddling (type I), with the lower conduction edge in SnS and the higher valence edge in SnS"}, "standard_errors": {}, "definitions": {"valence_offset_eV": "The film's valence edge less the substrate's.", "conduction_offset_eV": "The film's conduction edge less the substrate's.", "work_of_separation_J_per_m2": "The energy to part the interface into two relaxed slabs, with the film still strained.", "shortest_distance_across_A": "The shortest distance between an atom of the substrate and one of the film.", "interface_dipole_eV": "How far joining raises the film's levels against the substrate's, from where a common vacuum level puts them."}, "search": ["the learned potential PET-MAD, with D3's dispersion, relaxed 32 placings, and has a work of separation of 0.42 J/m² for this one", "GaP ends, before relaxing and in one cell of its face, in GaP, GaP at 1.9 Å", "SnS ends, before relaxing and in one cell of its face, in Sn, S at 0.3 Å, S at 2.6 Å, Sn at 2.9 Å"], "other_endings": [], "bonding": "shortest distance across 2.31 Å (S–Ga, the film's atom first); contacts within 1.17 times their covalent radii and 0.7 Å of both atoms' shortest: S–Ga 2.4 per nm² at 2.31–2.36 Å, Sn–P 2.4 per nm² at 2.63–2.81 Å", "structure": {"cell_A": [[3.843, 0.0, 0.0], [0.0, 21.738, 0.0], [0.0, 0.0, 53.76]], "symbols": "Ga P Ga P Ga P Ga P Ga P Ga P Ga P Ga P Ga P Ga P Ga P Ga P Ga P Ga P Ga P Ga P Ga P Ga P Ga P Ga P Ga P Ga P Ga P Ga P Ga P Ga P Ga P Ga P Ga P Ga P Ga P Ga P Ga P Ga P Ga P Ga P Ga P Ga P Ga P Ga P Sn S S Sn Sn S S Sn Sn S S Sn Sn S S Sn Sn S S Sn Sn S S Sn Sn S S Sn Sn S S Sn Sn S S Sn Sn S S Sn Sn S S Sn Sn S S Sn Sn S S Sn Sn S S Sn Sn S S Sn Sn S S Sn Sn S S Sn Sn S S Sn Sn S S Sn Sn S S Sn", "substrate_atoms": 80, "positions_from_the_learned_potential_A": [[1.92, 2.34, 7.18], [3.84, 1.2, 6.58], [3.84, 0.0, 8.63], [1.92, 4.08, 8.72], [1.92, 2.7, 10.64], [3.84, 1.34, 10.61], [0.0, 0.0, 12.54], [1.92, 4.08, 12.54], [1.92, 2.72, 14.46], [0.0, 1.36, 14.46], [0.0, 0.0, 16.39], [1.92, 4.08, 16.39], [1.92, 2.72, 18.31], [0.0, 1.36, 18.31], [0.0, 0.0, 20.21], [1.92, 4.05, 20.23], [1.93, 2.75, 22.21], [0.0, 1.39, 22.13], [0.0, 21.41, 23.66], [1.93, 4.05, 24.16], [1.92, 7.77, 7.18], [3.84, 6.64, 6.58], [3.84, 5.44, 8.63], [1.92, 9.51, 8.72], [1.92, 8.14, 10.64], [3.84, 6.77, 10.61], [0.0, 5.43, 12.54], [1.92, 9.51, 12.54], [1.92, 8.15, 14.46], [0.0, 6.79, 14.46], [0.0, 5.43, 16.39], [1.92, 9.51, 16.39], [1.92, 8.15, 18.31], [0.0, 6.79, 18.31], [0.0, 5.41, 20.2], [1.92, 9.52, 20.21], [1.92, 8.12, 22.08], [0.0, 6.78, 22.08], [0.01, 5.39, 23.94], [1.92, 9.44, 23.99], [1.92, 13.21, 7.18], [3.84, 12.07, 6.58], [3.84, 10.87, 8.63], [1.92, 14.95, 8.72], [1.92, 13.57, 10.64], [3.84, 12.2, 10.61], [0.0, 10.87, 12.54], [1.92, 14.94, 12.54], [1.92, 13.59, 14.46], [0.0, 12.23, 14.46], [0.0, 10.87, 16.39], [1.92, 14.94, 16.39], [1.92, 13.59, 18.31], [0.0, 12.23, 18.31], [0.0, 10.87, 20.23], [1.92, 14.94, 20.24], [1.92, 13.57, 22.16], [3.84, 12.23, 22.17], [3.84, 10.78, 24.02], [1.92, 14.82, 24.21], [1.92, 18.64, 7.18], [3.84, 17.51, 6.58], [3.84, 16.3, 8.63], [1.92, 20.38, 8.72], [1.92, 19.01, 10.64], [3.84, 17.64, 10.61], [0.0, 16.3, 12.54], [1.92, 20.38, 12.54], [1.92, 19.02, 14.46], [0.0, 17.66, 14.46], [0.0, 16.3, 16.39], [1.92, 20.38, 16.39], [1.92, 19.02, 18.31], [0.0, 17.66, 18.31], [0.0, 16.29, 20.2], [1.92, 20.37, 20.24], [1.92, 19.04, 22.2], [3.84, 17.67, 22.14], [0.0, 15.97, 23.69], [1.93, 20.26, 24.25], [3.84, 0.95, 47.18], [1.92, 2.73, 46.8], [3.84, 0.56, 44.6], [1.92, 3.15, 44.24], [0.0, 2.23, 41.48], [1.92, 4.83, 41.11], [0.0, 2.66, 38.88], [1.92, 4.4, 38.51], [0.0, 1.06, 35.8], [1.92, 2.8, 35.44], [0.0, 0.63, 33.19], [1.93, 3.23, 32.82], [3.84, 2.15, 30.0], [1.92, 4.78, 29.88], [0.0, 2.43, 27.37], [1.92, 4.19, 26.92], [3.84, 18.34, 47.18], [1.92, 20.12, 46.8], [3.84, 17.95, 44.6], [1.92, 20.54, 44.24], [0.0, 19.62, 41.48], [1.92, 0.48, 41.11], [0.0, 20.05, 38.88], [1.92, 0.05, 38.51], [0.0, 18.45, 35.8], [1.92, 20.19, 35.44], [0.0, 18.02, 33.19], [1.93, 20.62, 32.82], [3.84, 19.51, 30.14], [1.92, 0.39, 29.78], [3.84, 19.9, 27.57], [1.92, 21.66, 27.16], [3.84, 13.99, 47.18], [1.92, 15.77, 46.8], [3.84, 13.61, 44.6], [1.92, 16.19, 44.24], [0.0, 15.27, 41.48], [1.92, 17.87, 41.11], [0.0, 15.7, 38.88], [1.92, 17.44, 38.51], [0.0, 14.1, 35.8], [1.92, 15.85, 35.44], [0.0, 13.67, 33.19], [1.93, 16.27, 32.82], [3.84, 14.94, 30.11], [1.92, 17.77, 29.78], [3.84, 15.62, 27.52], [1.92, 17.42, 27.18], [3.84, 9.65, 47.18], [1.92, 11.42, 46.8], [3.84, 9.26, 44.6], [1.92, 11.84, 44.24], [0.0, 10.92, 41.48], [1.92, 13.53, 41.11], [0.0, 11.35, 38.88], [1.92, 13.1, 38.51], [0.0, 9.75, 35.8], [1.92, 11.5, 35.44], [0.0, 9.32, 33.19], [1.93, 11.92, 32.82], [3.84, 10.56, 30.48], [1.92, 13.22, 29.76], [3.84, 11.59, 26.18], [1.92, 13.34, 26.77], [3.84, 5.3, 47.18], [1.92, 7.07, 46.8], [3.84, 4.91, 44.6], [1.92, 7.5, 44.24], [0.0, 6.58, 41.48], [1.92, 9.18, 41.11], [0.0, 7.01, 38.88], [1.92, 8.75, 38.51], [0.0, 5.4, 35.8], [1.92, 7.15, 35.44], [0.0, 4.97, 33.19], [1.93, 7.58, 32.82], [3.84, 6.34, 30.52], [1.92, 8.97, 29.93], [0.0, 6.68, 25.93], [1.92, 8.41, 26.41]], "relaxed_positions_A": [[1.92, 2.34, 7.18], [3.84, 1.2, 6.58], [3.84, 0.0, 8.63], [1.92, 4.08, 8.72], [1.92, 2.7, 10.64], [3.84, 1.34, 10.61], [0.0, 0.0, 12.54], [1.92, 4.08, 12.54], [1.92, 2.72, 14.46], [0.0, 1.36, 14.46], [0.0, 0.0, 16.39], [1.92, 4.08, 16.39], [1.92, 2.72, 18.31], [0.0, 1.36, 18.31], [0.0, -0.0, 20.22], [1.92, 4.05, 20.24], [1.92, 2.76, 22.23], [0.0, 1.39, 22.14], [0.0, 21.4, 23.65], [1.92, 4.04, 24.19], [1.92, 7.77, 7.18], [3.84, 6.64, 6.58], [3.84, 5.44, 8.63], [1.92, 9.51, 8.72], [1.92, 8.14, 10.64], [3.84, 6.77, 10.61], [0.0, 5.43, 12.54], [1.92, 9.51, 12.54], [1.92, 8.15, 14.46], [0.0, 6.79, 14.46], [0.0, 5.43, 16.39], [1.92, 9.51, 16.39], [1.92, 8.15, 18.31], [0.0, 6.79, 18.31], [0.0, 5.41, 20.21], [1.92, 9.52, 20.21], [1.92, 8.12, 22.1], [0.0, 6.78, 22.1], [0.0, 5.39, 23.99], [1.92, 9.45, 24.0], [1.92, 13.21, 7.18], [3.84, 12.07, 6.58], [3.84, 10.87, 8.63], [1.92, 14.95, 8.72], [1.92, 13.57, 10.64], [3.84, 12.2, 10.61], [0.0, 10.87, 12.54], [1.92, 14.94, 12.54], [1.92, 13.59, 14.46], [0.0, 12.23, 14.46], [0.0, 10.87, 16.39], [1.92, 14.94, 16.39], [1.92, 13.59, 18.31], [0.0, 12.23, 18.31], [0.0, 10.87, 20.24], [1.92, 14.93, 20.24], [1.92, 13.56, 22.17], [3.84, 12.22, 22.19], [3.84, 10.78, 24.06], [1.92, 14.81, 24.21], [1.92, 18.64, 7.18], [3.84, 17.51, 6.58], [3.84, 16.3, 8.63], [1.92, 20.38, 8.72], [1.92, 19.01, 10.64], [3.84, 17.64, 10.61], [0.0, 16.3, 12.54], [1.92, 20.38, 12.54], [1.92, 19.02, 14.46], [0.0, 17.66, 14.46], [0.0, 16.3, 16.39], [1.92, 20.38, 16.39], [1.92, 19.02, 18.31], [0.0, 17.66, 18.31], [0.0, 16.29, 20.21], [1.92, 20.36, 20.25], [1.92, 19.03, 22.21], [3.84, 17.67, 22.15], [0.0, 15.98, 23.71], [1.92, 20.24, 24.25], [3.83, 0.97, 47.2], [1.91, 2.74, 46.81], [3.83, 0.58, 44.61], [1.91, 3.17, 44.25], [-0.01, 2.25, 41.5], [1.91, 4.85, 41.13], [-0.01, 2.67, 38.89], [1.91, 4.42, 38.52], [-0.0, 1.07, 35.81], [1.92, 2.82, 35.45], [-0.0, 0.64, 33.2], [1.92, 3.25, 32.84], [3.84, 2.18, 30.05], [1.92, 4.79, 29.87], [0.0, 2.47, 27.43], [1.92, 4.21, 26.99], [3.83, 18.36, 47.2], [1.91, 20.13, 46.81], [3.83, 17.97, 44.61], [1.91, 20.56, 44.25], [-0.01, 19.64, 41.5], [1.91, 0.5, 41.13], [-0.01, 20.06, 38.89], [1.91, 0.07, 38.52], [-0.0, 18.46, 35.81], [1.92, 20.21, 35.45], [-0.0, 18.03, 33.2], [1.92, 20.64, 32.84], [3.84, 19.51, 30.16], [1.92, 0.42, 29.77], [3.84, 19.93, 27.58], [1.92, 21.68, 27.17], [3.83, 14.01, 47.2], [1.91, 15.79, 46.81], [3.83, 13.62, 44.61], [1.91, 16.21, 44.25], [-0.01, 15.29, 41.5], [1.91, 17.89, 41.13], [-0.01, 15.72, 38.89], [1.91, 17.46, 38.52], [-0.0, 14.11, 35.81], [1.92, 15.86, 35.45], [-0.0, 13.69, 33.2], [1.92, 16.29, 32.84], [3.84, 14.93, 30.08], [1.92, 17.77, 29.77], [3.84, 15.65, 27.49], [1.92, 17.44, 27.16], [3.83, 9.66, 47.2], [1.91, 11.44, 46.81], [3.83, 9.28, 44.61], [1.91, 11.86, 44.25], [-0.01, 10.94, 41.5], [1.91, 13.54, 41.13], [-0.01, 11.37, 38.89], [1.91, 13.11, 38.52], [-0.0, 9.77, 35.81], [1.92, 11.51, 35.45], [-0.0, 9.34, 33.2], [1.92, 11.94, 32.84], [3.84, 10.54, 30.51], [1.92, 13.21, 29.69], [3.84, 11.55, 26.24], [1.92, 13.33, 26.78], [3.83, 5.32, 47.2], [1.91, 7.09, 46.81], [3.83, 4.93, 44.61], [1.91, 7.51, 44.25], [-0.01, 6.59, 41.5], [1.91, 9.2, 41.13], [-0.01, 7.02, 38.89], [1.91, 8.77, 38.52], [-0.0, 5.42, 35.81], [1.92, 7.17, 35.45], [-0.0, 4.99, 33.2], [1.92, 7.59, 32.84], [3.84, 6.34, 30.57], [1.92, 8.96, 29.92], [0.0, 6.7, 25.95], [1.92, 8.43, 26.43]], "largest_force_eV_per_A": 0.06}, "notes_on_the_results": {"warnings": ["The joined cell has rearranged, moving an atom of S in SnS by 1.6 Å, and another search could end elsewhere.", "The comparison with measurements had no search of the whole zone, and took every spin–orbit shift from r²SCAN, so it doesn't test how the edges of SnS are found here."]}, "run_times": ["structure search with the learned potential PET-MAD and D3 (160 atoms): 260 s on 16 vCPUs (AMD EPYC).", "r²SCAN+rVV10 potentials and edges of a bulk crystal in our DFT code, 2 runs (2 to 8 atoms): 3 to 8 s each on 16 vCPUs (AMD EPYC, Intel Xeon).", "HSE06 band edges of a bulk crystal in our DFT code, 2 runs (2 to 8 atoms): 8 to 20 s each on 16 vCPUs (Intel Xeon).", "r²SCAN+rVV10 relaxation of a slab in our DFT code, 3 runs (80 to 160 atoms): 56 to 638 s each on 16 vCPUs (AMD EPYC, Intel Xeon).", "r²SCAN+rVV10 single point of a slab in our DFT code, 3 runs (80 to 160 atoms): 46 to 271 s each on 16 vCPUs (AMD EPYC).", "HSE06 band edges of GaP, at listed points and over the zone, in our DFT code (2 atoms): 10 s on 16 vCPUs (AMD EPYC).", "HSE06 band edges of SnS, at listed points and over the zone, in our DFT code (8 atoms): 13 s on 16 vCPUs (AMD EPYC)."]}